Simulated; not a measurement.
{"series": "Substitutional Fe at the 1/2⟨110⟩ edge dislocation in fcc elements", "what_changes": "the host", "about": "These values are gathered from the members' own records, and the series may have further members that aren't given here. A pair of members is compared in the methods that have both. The methods disagree on it if two put it in opposite orders, each by more than any stated margin, and it's otherwise too close to tell if one is within that margin. Signs are counted likewise. A percentage is null where the mean size is within the margin. Agreement between methods doesn't show that they're right.", "quantities": [{"quantity": "the binding energy at the best place found, in eV (positive for attraction)", "methods_and_checks": ["Plane-wave PAW DFT, on periodic arrays of dislocations 1 to 4 nm apart. PBEsol relaxed the structures, or RPBE those of Fe, Co and Ni, and the other methods are single points. This kind of calculation narrowly missed its check against measurements. r²SCAN gave 9 of 13 bindings within a factor of 1.5 (median error 18%), while H in Al, N in Fe, O in Ta and Ag in Al were 36 to 70% too weak. Differences between like cases had 13 of 16 signs right, but a median error of 53%, where 50% was allowed. That covers only the hosts Al, Fe, Ni, Cu, Ag, Ta and W."], "members": [{"member": "Al", "note": "Its record lists doubts.", "PBEsol": 0.35, "r²SCAN": 0.19, "RPBE": 0.26}, {"member": "Ni", "RPBE": 0.09, "r²SCAN": 0.15}, {"member": "Cu", "note": "Its record lists doubts.", "PBEsol": 0.0, "r²SCAN": 0.04, "RPBE": -0.01}, {"member": "Pd", "note": "Its record lists doubts.", "PBEsol": 0.08, "RPBE": 0.06}, {"member": "Ag", "PBEsol": 0.07, "r²SCAN": 0.05, "RPBE": 0.05}, {"member": "Ir"}, {"member": "Pt", "note": "Its record lists doubts.", "PBEsol": -0.03, "r²SCAN": -0.07, "RPBE": -0.04}, {"member": "Au", "PBEsol": 0.07, "r²SCAN": 0.07, "RPBE": 0.06}]}]}